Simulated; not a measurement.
{"material": "Ia-3 La₂O₃(110) on Amm2 BaTiO₃(010)", "family": "junctions of semiconductors and insulators", "design": {"substrate": "BaTiO3 Amm2", "film": "La2O3 Ia-3", "fit": 1}, "method": "One abrupt interface between two stoichiometric slabs in vacuum, at 0 K, with the film strained to the substrate. Indices are on the axes of each space group's standard setting. Each crystal was relaxed beforehand in r²SCAN+rVV10 in VASP. The learned potential PET-MAD ranked its faces and endings, and with D3 chose the arrangement, and but for magnetic metals and some other magnets set the film's thinning and inner displacements and each slab's far face, which DFT holds as they are. r²SCAN+rVV10 in our DFT code (PAW, 480 eV, dipole correction) relaxed up to 6 Å on each side of the interface, and the same atoms of each slab alone, for up to three pairs of endings. The values are those of the pair with the highest work of separation less the cost of its two cuts, which is the potential's less what the bare slabs gain in DFT. Band edges are those of the unstrained bulk crystals in HSE06, plus any spin–orbit shift from r²SCAN in VASP, lined up by the atoms' potentials in each slab's middle, and followed to the interface along any field there.", "check_against_measurements": {"summary": "The valence offsets were compared with published measurements on 103 pairs, whatever face was measured, and the conduction offsets on 40, many of them derived from measured gaps. They were 0.91 and 0.93 eV off (root mean square). Half of the valence offsets were within 0.38 eV, but 19 missed by over 1 eV, and the worst by 3.9 eV. Sorted afterwards, those with a face that is said to be made neutral by a partly filled plane, or with a warning of a field, did no better than predicting no change, and those with a gap of over 6 eV were about 1.2 eV off. The work and the dipole are unchecked. About a fifth of the library was added after this comparison: most of its magnets, ordered alloys and semimetals, every crystal of over 24 atoms, and those with Pr, Nd or a noble gas.", "properties": {"valence offset": {"bar": "missed, with a mean error in a change of 0.92 eV, against a bar of 0.35 and 1.76 for predicting no change", "least_change_taken_as_resolved": "0.95 eV"}, "conduction offset": {"bar": "missed, with a mean error in a change of 0.70 eV, against a bar of 0.35 and 1.42 for predicting no change", "least_change_taken_as_resolved": "0.95 eV"}}}, "warnings": ["Only those faces of La₂O₃ that have small cells were tried, so it may have one of lower energy.", "Nothing tests how far the two crystals would react in time, or whether this interface could be grown. Other faces, endings or oxygen contents can give very different values."], "caution": "Some of these results are doubtful; see the notes after them.", "substrate": {"formula": "BaTiO3", "space_group": "Amm2", "lattice_lengths_A": [3.972, 5.668, 5.683], "face": "(010)", "cells_in_the_ending": 1, "outer_planes_before_relaxing": "O, BaTiO at 1.4 Å, O₂ at 2.8 Å (the cut goes through a plane of O₂, and leaves it partly filled, with O)", "on_the_relaxed_bare_face": "each element's outermost atom lies at a depth of 0.0 Å for O, 1.1 Å for Ba and 1.2 Å for Ti", "hse06_gap_eV": 3.52, "r2scan_rvv10_gap_without_spin_orbit_coupling_eV": 2.44, "spin_orbit_coupling_included": true, "bare_ionisation_energy_eV": 6.99, "bare_electron_affinity_eV": 3.47}, "film": {"formula": "La2O3", "space_group": "Ia-3", "lattice_lengths_A": [11.335, 11.335, 11.335], "face": "(110)", "cells_in_the_ending": 1, "outer_planes_before_relaxing": "La₃O₄, LaO₂ at 0.4 Å, LaO₃ at 2.0 Å, La₃O₃ at 2.4 Å", "on_the_relaxed_bare_face": "each element's outermost atom lies at a depth of 0.0 Å for La and 0.0 Å for O", "note": "The lattice lengths are the unstrained crystal's, and the bare levels the strained film's.", "hse06_gap_eV": 4.91, "r2scan_rvv10_gap_without_spin_orbit_coupling_eV": 3.78, "spin_orbit_coupling_included": true, "bare_ionisation_energy_eV": 5.05, "bare_electron_affinity_eV": 0.14}, "fit": "1 cell of La₂O₃(110) on 4 of BaTiO₃(010), with [1-1-1] along [20-1], in 90.3 Å² and 240 atoms; the film is strained by +0.3% and −0.9% in the plane and +0.4% along its normal", "values": {"valence_offset_eV": 0.3, "conduction_offset_eV": 1.7, "work_of_separation_J_per_m2": 1.92, "shortest_distance_across_A": 1.9, "interface_dipole_eV": -1.64, "alignment": "staggered (type II), with the lower conduction edge in BaTiO₃ and the higher valence edge in La₂O₃"}, "standard_errors": {}, "definitions": {"valence_offset_eV": "The film's valence edge less the substrate's.", "conduction_offset_eV": "The film's conduction edge less the substrate's.", "work_of_separation_J_per_m2": "The energy to part the interface into two relaxed slabs, with the film still strained.", "shortest_distance_across_A": "The shortest distance between an atom of the substrate and one of the film.", "interface_dipole_eV": "How far joining raises the film's levels against the substrate's, from where a common vacuum level puts them."}, "search": ["the learned potential PET-MAD, with D3's dispersion, relaxed 32 placings of 2 pairs of endings, and has a work of separation of 2.00 J/m² for this one", "BaTiO₃ ends, before relaxing and in one cell of its face, in O, BaTiO at 1.4 Å, O₂ at 2.8 Å (the cut goes through a plane of O₂, and leaves it partly filled, with O)", "La₂O₃ ends, before relaxing and in one cell of its face, in La₃O₄, LaO₂ at 0.4 Å, LaO₃ at 2.0 Å, La₃O₃ at 2.4 Å"], "other_endings": ["in the same DFT with La₂O₃ ending in LaO₃, La₃O₃ at 0.4 Å, La₃O₄ at 2.2 Å, LaO₂ at 2.5 Å, which ranks 0.36 J/m² behind: valence offset +0.44 eV, conduction offset +1.83 eV, dipole −1.37 eV and work of separation 1.56 J/m², with a bare ionisation energy of 5.18 eV for La₂O₃ and O–Ti nearest across (its joined cell's furthest atom, of O, moved 2.48 Å; less sure, for a rearranged joined cell)"], "bonding": "shortest distance across 1.90 Å (O–Ti, the film's atom first); contacts within 1.17 times their covalent radii and 0.7 Å of both atoms' shortest: O–Ti 4.4 per nm² at 1.90–2.30 Å, La–O 14.4 per nm² at 2.47–2.94 Å, O–Ba 1.1 per nm² at 2.98 Å", "structure": {"cell_A": [[7.943, 5.683, 0.0], [-7.943, 5.683, 0.0], [0.0, 0.0, 51.84]], "symbols": "O Ba Ti O O O Ba Ti O O O Ba Ti O O O Ba Ti O O O Ba Ti O O O Ba Ti O O O Ba Ti O O O Ba Ti O O O Ba Ti O O O Ba Ti O O O Ba Ti O O O Ba Ti O O O Ba Ti O O O Ba Ti O O O Ba Ti O O O Ba Ti O O O Ba Ti O O O Ba Ti O O O Ba Ti O O O Ba Ti O O O Ba Ti O O O Ba Ti O O O Ba Ti O O O Ba Ti O O O Ba Ti O O O Ba Ti O O O Ba Ti O O O Ba Ti O O O La O O La La O O La O La O O O La La O O O La O La O O La La O O La O La O O O La La O O O La O La O O La La O O La O La O O O La La O O O La O La O O La La O O La O La O O O La La O O O La O La O O La La O O La O La O O O La La O O O La", "substrate_atoms": 140, "positions_from_the_learned_potential_A": [[-1.99, 7.1, 6.65], [-3.97, 5.69, 7.71], [-1.98, 8.31, 7.89], [3.97, 3.01, 7.81], [-1.99, 7.2, 9.31], [5.95, 4.43, 9.19], [3.97, 2.85, 10.69], [5.96, 5.6, 10.64], [-3.97, 5.75, 10.64], [5.96, 4.35, 12.06], [-1.99, 7.2, 12.1], [-3.97, 5.69, 13.5], [-1.99, 8.47, 13.5], [3.97, 2.92, 13.5], [-1.99, 7.2, 14.89], [5.96, 4.35, 14.94], [3.97, 2.85, 16.33], [5.96, 5.62, 16.33], [-3.97, 5.76, 16.33], [5.96, 4.35, 17.73], [-1.99, 7.2, 17.77], [-3.97, 5.69, 19.17], [-1.99, 8.47, 19.17], [3.97, 2.92, 19.17], [-1.98, 7.2, 20.57], [5.96, 4.37, 20.64], [3.95, 2.86, 21.99], [5.89, 5.67, 22.03], [-3.93, 5.77, 22.04], [5.96, 4.38, 23.45], [-1.97, 7.2, 23.43], [-3.97, 5.72, 24.84], [-2.0, 8.53, 24.76], [3.99, 2.93, 24.82], [-1.96, 7.29, 26.19], [-5.96, 7.1, 6.65], [0.0, 0.01, 7.71], [2.0, 2.63, 7.89], [-0.0, 3.01, 7.81], [1.99, 1.51, 9.31], [1.98, 4.43, 9.19], [0.0, 2.85, 10.69], [1.99, 5.6, 10.64], [-0.0, 0.06, 10.64], [1.99, 4.35, 12.06], [1.99, 1.51, 12.1], [-0.0, 0.01, 13.5], [1.99, 2.78, 13.5], [-0.0, 2.92, 13.5], [1.99, 1.51, 14.89], [1.99, 4.35, 14.94], [-0.0, 2.85, 16.33], [1.99, 5.62, 16.33], [-0.0, 0.08, 16.33], [1.99, 4.35, 17.73], [1.99, 1.51, 17.77], [-0.0, 0.01, 19.17], [1.99, 2.78, 19.17], [-0.0, 2.92, 19.17], [1.99, 1.52, 20.57], [1.99, 4.36, 20.64], [-0.0, 2.85, 21.99], [1.93, 5.62, 22.01], [0.04, 0.08, 22.05], [1.99, 4.41, 23.44], [2.0, 1.53, 23.46], [0.0, 0.04, 24.91], [1.97, 2.83, 24.88], [0.02, 2.91, 24.83], [2.03, 1.58, 26.25], [1.98, 7.1, 6.65], [0.0, 5.69, 7.71], [2.0, 8.31, 7.89], [-0.0, 8.7, 7.81], [1.99, 7.2, 9.31], [-5.96, 4.43, 9.19], [0.0, 8.54, 10.69], [-5.95, 5.6, 10.64], [-0.0, 5.75, 10.64], [-5.96, 4.35, 12.06], [1.99, 7.2, 12.1], [-0.0, 5.69, 13.5], [1.99, 8.47, 13.5], [-0.0, 8.6, 13.5], [1.99, 7.2, 14.89], [-5.96, 4.35, 14.94], [-0.0, 8.53, 16.33], [-5.96, 5.62, 16.33], [-0.0, 5.76, 16.33], [-5.96, 4.35, 17.73], [1.99, 7.2, 17.77], [-0.0, 5.69, 19.17], [1.99, 8.47, 19.17], [-0.0, 8.6, 19.17], [1.99, 7.21, 20.56], [-5.95, 4.37, 20.66], [-0.02, 8.56, 21.96], [-6.02, 5.66, 22.03], [0.03, 5.77, 22.03], [-5.94, 4.4, 23.47], [1.99, 7.21, 23.42], [-0.02, 5.71, 24.86], [1.99, 8.47, 24.75], [0.02, 8.65, 24.79], [1.99, 7.29, 26.19], [5.96, 7.1, 6.65], [3.97, 5.69, 7.71], [-1.98, 2.63, 7.89], [-3.98, 3.01, 7.81], [-1.99, 1.51, 9.31], [-1.99, 4.43, 9.19], [-3.97, 2.85, 10.69], [-1.98, 5.6, 10.64], [3.97, 5.75, 10.64], [-1.99, 4.35, 12.06], [-1.99, 1.51, 12.1], [3.97, 5.69, 13.5], [-1.99, 2.78, 13.5], [-3.97, 2.92, 13.5], [-1.99, 1.51, 14.89], [-1.99, 4.35, 14.94], [-3.97, 2.85, 16.33], [-1.99, 5.62, 16.33], [3.97, 5.76, 16.33], [-1.99, 4.35, 17.73], [-1.99, 1.51, 17.77], [3.97, 5.69, 19.17], [-1.99, 2.78, 19.17], [-3.97, 2.92, 19.17], [-1.98, 1.52, 20.57], [-1.98, 4.37, 20.61], [-3.98, 2.86, 21.97], [-2.04, 5.64, 21.98], [4.0, 5.76, 22.04], [-1.96, 4.35, 23.36], [-1.97, 1.49, 23.41], [3.97, 5.7, 24.92], [-1.99, 2.87, 24.78], [-3.99, 2.93, 24.79], [-2.02, 1.6, 26.23], [4.04, 4.09, 45.19], [-1.54, 5.39, 45.14], [0.25, 3.9, 45.13], [0.04, 10.32, 45.0], [2.15, 5.41, 44.91], [-5.81, 5.44, 44.93], [-3.66, 6.37, 44.92], [3.88, 6.98, 44.65], [5.81, 5.47, 44.74], [0.08, 6.81, 44.57], [-3.97, 8.25, 43.41], [2.35, 9.64, 43.24], [-1.9, 4.32, 43.16], [-6.08, 6.88, 43.21], [0.15, 2.92, 43.02], [0.13, 8.64, 43.12], [-1.57, 1.26, 42.92], [2.24, 4.28, 42.88], [-2.05, 9.62, 42.92], [-3.62, 2.6, 42.8], [0.09, 6.97, 41.33], [-5.59, 5.5, 41.23], [-3.67, 7.08, 41.26], [3.97, 6.65, 41.09], [6.1, 5.48, 41.02], [-1.83, 5.5, 41.02], [0.3, 10.01, 40.97], [-0.02, 3.91, 40.8], [1.91, 5.48, 40.8], [-3.79, 4.05, 40.72], [-0.06, 8.34, 39.27], [-1.63, 1.38, 39.19], [-5.91, 6.65, 39.18], [-2.14, 9.72, 39.11], [-3.82, 8.01, 39.04], [4.12, 8.02, 39.03], [2.43, 4.03, 38.96], [-1.74, 6.66, 38.89], [1.92, 7.06, 38.87], [0.36, 2.65, 38.8], [-3.88, 4.04, 37.32], [6.32, 5.48, 37.26], [0.31, 9.59, 37.24], [0.0, 4.32, 37.11], [-5.81, 5.49, 37.02], [2.13, 5.49, 37.02], [4.26, 6.66, 36.94], [-3.98, 7.09, 36.81], [-2.05, 5.51, 36.79], [0.21, 1.27, 36.72], [3.91, 8.34, 35.25], [2.34, 3.92, 35.17], [6.01, 4.34, 35.16], [1.83, 6.95, 35.09], [0.14, 8.67, 35.01], [0.14, 2.96, 35.01], [-1.54, 6.96, 34.94], [-5.71, 4.33, 34.87], [-2.05, 3.93, 34.85], [-3.61, 8.33, 34.78], [0.09, 1.27, 33.3], [2.34, 5.5, 33.24], [4.28, 7.09, 33.22], [-3.97, 6.67, 33.09], [-1.84, 5.5, 33.0], [6.1, 5.5, 33.0], [0.29, 4.32, 32.92], [-0.01, 9.59, 32.78], [-6.02, 5.48, 32.77], [4.18, 4.04, 32.7], [-0.14, 2.58, 31.11], [-1.72, 7.07, 31.15], [2.08, 6.63, 31.09], [-2.19, 4.03, 31.32], [4.14, 8.03, 30.94], [-3.88, 8.07, 31.01], [-5.57, 4.05, 30.77], [6.07, 6.55, 30.88], [-6.0, 7.07, 30.91], [0.36, 8.26, 30.85], [4.09, 4.03, 29.18], [-1.75, 5.45, 29.35], [0.41, 4.09, 29.41], [-0.18, 9.82, 29.16], [2.09, 5.54, 28.82], [-6.07, 5.59, 28.96], [-3.84, 6.56, 28.84], [3.88, 6.95, 28.73], [5.95, 5.7, 28.67], [0.12, 6.86, 28.77], [-3.9, 8.37, 27.32], [1.97, 9.93, 26.65], [-1.99, 4.25, 26.1], [0.03, 1.21, 28.68], [-0.16, 2.99, 27.38], [-0.01, 8.54, 27.24], [-2.23, 3.29, 28.73], [2.02, 4.19, 26.45], [-2.01, 9.89, 26.44], [-3.91, 3.0, 27.26]], "relaxed_positions_A": [[-1.99, 7.1, 6.65], [-3.97, 5.69, 7.71], [-1.98, 8.31, 7.89], [3.97, 3.01, 7.81], [-1.99, 7.2, 9.31], [5.95, 4.43, 9.19], [3.97, 2.85, 10.69], [5.96, 5.6, 10.64], [-3.97, 5.75, 10.64], [5.96, 4.35, 12.06], [-1.99, 7.2, 12.1], [-3.97, 5.69, 13.5], [-1.99, 8.47, 13.5], [3.97, 2.92, 13.5], [-1.99, 7.2, 14.89], [5.96, 4.35, 14.94], [3.97, 2.85, 16.33], [5.96, 5.62, 16.33], [-3.97, 5.76, 16.33], [5.96, 4.35, 17.73], [-1.99, 7.2, 17.77], [-3.97, 5.69, 19.17], [-1.99, 8.47, 19.17], [3.97, 2.92, 19.17], [-1.98, 7.2, 20.55], [5.96, 4.36, 20.62], [3.95, 2.86, 21.99], [5.9, 5.66, 22.03], [-3.93, 5.76, 22.02], [5.96, 4.37, 23.44], [-1.97, 7.18, 23.42], [-3.98, 5.7, 24.84], [-2.0, 8.51, 24.77], [3.99, 2.91, 24.81], [-1.95, 7.26, 26.18], [-5.96, 7.1, 6.65], [0.0, 0.01, 7.71], [2.0, 2.63, 7.89], [-0.0, 3.01, 7.81], [1.99, 1.51, 9.31], [1.98, 4.43, 9.19], [0.0, 2.85, 10.69], [1.99, 5.6, 10.64], [-0.0, 0.06, 10.64], [1.99, 4.35, 12.06], [1.99, 1.51, 12.1], [0.0, 0.01, 13.5], [1.99, 2.78, 13.5], [0.0, 2.92, 13.5], [1.99, 1.51, 14.89], [1.99, 4.35, 14.94], [0.0, 2.85, 16.33], [1.99, 5.62, 16.33], [0.0, 0.08, 16.33], [1.99, 4.35, 17.73], [1.99, 1.51, 17.77], [0.0, 0.01, 19.17], [1.99, 2.78, 19.17], [0.0, 2.92, 19.17], [1.99, 1.52, 20.56], [1.99, 4.36, 20.62], [0.0, 2.85, 21.99], [1.94, 5.62, 22.01], [0.04, 0.07, 22.03], [1.99, 4.39, 23.43], [2.0, 1.5, 23.43], [0.01, 0.03, 24.93], [1.97, 2.82, 24.89], [0.02, 2.89, 24.82], [2.04, 1.56, 26.24], [1.98, 7.1, 6.65], [0.0, 5.69, 7.71], [2.0, 8.31, 7.89], [-0.0, 8.7, 7.81], [1.99, 7.2, 9.31], [-5.96, 4.43, 9.19], [0.0, 8.54, 10.69], [-5.95, 5.6, 10.64], [-0.0, 5.75, 10.64], [-5.96, 4.35, 12.06], [1.99, 7.2, 12.1], [0.0, 5.69, 13.5], [1.99, 8.47, 13.5], [0.0, 8.6, 13.5], [1.99, 7.2, 14.89], [-5.96, 4.35, 14.94], [0.0, 8.53, 16.33], [-5.96, 5.62, 16.33], [0.0, 5.76, 16.33], [-5.96, 4.35, 17.73], [1.99, 7.2, 17.77], [0.0, 5.69, 19.17], [1.99, 8.47, 19.17], [0.0, 8.6, 19.17], [1.99, 7.2, 20.55], [-5.95, 4.36, 20.63], [-0.01, 8.55, 21.97], [-6.02, 5.65, 22.04], [0.03, 5.76, 22.02], [-5.94, 4.39, 23.45], [1.99, 7.2, 23.41], [-0.02, 5.7, 24.85], [1.99, 8.46, 24.77], [0.02, 8.63, 24.77], [1.98, 7.25, 26.18], [5.96, 7.1, 6.65], [3.97, 5.69, 7.71], [-1.98, 2.63, 7.89], [-3.98, 3.01, 7.81], [-1.99, 1.51, 9.31], [-1.99, 4.43, 9.19], [-3.97, 2.85, 10.69], [-1.98, 5.6, 10.64], [3.97, 5.75, 10.64], [-1.99, 4.35, 12.06], [-1.99, 1.51, 12.1], [3.97, 5.69, 13.5], [-1.99, 2.78, 13.5], [-3.97, 2.92, 13.5], [-1.99, 1.51, 14.89], [-1.99, 4.35, 14.94], [-3.97, 2.85, 16.33], [-1.99, 5.62, 16.33], [3.97, 5.76, 16.33], [-1.99, 4.35, 17.73], [-1.99, 1.51, 17.77], [3.97, 5.69, 19.17], [-1.99, 2.78, 19.17], [-3.97, 2.92, 19.17], [-1.98, 1.52, 20.55], [-1.98, 4.37, 20.58], [-3.98, 2.86, 21.96], [-2.04, 5.63, 21.98], [3.99, 5.76, 22.03], [-1.97, 4.33, 23.34], [-1.97, 1.47, 23.38], [3.97, 5.68, 24.92], [-1.99, 2.84, 24.78], [-3.99, 2.92, 24.77], [-2.04, 1.58, 26.22], [4.03, 4.09, 45.24], [-1.54, 5.38, 45.19], [0.24, 3.9, 45.18], [0.03, 10.31, 45.05], [2.15, 5.4, 44.96], [-5.82, 5.43, 44.98], [-3.67, 6.37, 44.97], [3.87, 6.98, 44.7], [5.8, 5.47, 44.79], [0.07, 6.8, 44.62], [-3.98, 8.24, 43.46], [2.34, 9.63, 43.3], [-1.91, 4.32, 43.21], [-6.09, 6.88, 43.26], [0.14, 2.91, 43.07], [0.12, 8.63, 43.17], [-1.57, 1.25, 42.97], [2.23, 4.27, 42.93], [-2.06, 9.61, 42.97], [-3.63, 2.6, 42.86], [0.08, 6.96, 41.38], [-5.6, 5.49, 41.28], [-3.67, 7.08, 41.31], [3.96, 6.64, 41.15], [6.09, 5.47, 41.07], [-1.84, 5.5, 41.07], [0.29, 10.0, 41.03], [-0.02, 3.9, 40.85], [1.9, 5.47, 40.85], [-3.79, 4.04, 40.77], [-0.07, 8.33, 39.32], [-1.64, 1.38, 39.24], [-5.92, 6.64, 39.23], [-2.14, 9.71, 39.16], [-3.83, 8.0, 39.09], [4.11, 8.02, 39.08], [2.43, 4.03, 39.01], [-1.75, 6.65, 38.94], [1.92, 7.06, 38.92], [0.35, 2.64, 38.85], [-3.89, 4.03, 37.38], [6.31, 5.47, 37.31], [0.3, 9.58, 37.29], [-0.01, 4.32, 37.16], [-5.82, 5.49, 37.07], [2.13, 5.48, 37.08], [4.25, 6.66, 36.99], [-3.99, 7.08, 36.86], [-2.05, 5.51, 36.84], [0.2, 1.26, 36.77], [3.9, 8.33, 35.3], [2.33, 3.91, 35.22], [6.0, 4.33, 35.21], [1.82, 6.95, 35.14], [0.14, 8.66, 35.06], [0.13, 2.96, 35.06], [-1.55, 6.95, 34.99], [-5.72, 4.33, 34.92], [-2.06, 3.92, 34.9], [-3.62, 8.33, 34.83], [0.08, 1.26, 33.36], [2.34, 5.5, 33.29], [4.27, 7.08, 33.27], [-3.98, 6.66, 33.14], [-1.85, 5.49, 33.05], [6.1, 5.49, 33.05], [0.28, 4.32, 32.97], [-0.02, 9.58, 32.83], [-6.03, 5.48, 32.82], [4.17, 4.03, 32.75], [-0.14, 2.59, 31.18], [-1.74, 7.07, 31.17], [2.06, 6.63, 31.12], [-2.19, 4.03, 31.34], [4.14, 8.02, 31.0], [-3.88, 8.07, 31.07], [-5.59, 4.05, 30.8], [6.07, 6.56, 30.91], [-6.0, 7.06, 30.93], [0.34, 8.27, 30.88], [4.09, 4.01, 29.18], [-1.76, 5.45, 29.39], [0.4, 4.07, 29.41], [-0.17, 9.8, 29.15], [2.09, 5.54, 28.89], [-6.07, 5.59, 29.01], [-3.84, 6.54, 28.82], [3.88, 6.96, 28.76], [5.95, 5.7, 28.71], [0.12, 6.86, 28.79], [-3.9, 8.35, 27.32], [1.97, 9.88, 26.57], [-1.99, 4.23, 26.07], [0.04, 1.18, 28.64], [-0.16, 2.98, 27.39], [-0.01, 8.51, 27.24], [-2.22, 3.28, 28.72], [2.02, 4.16, 26.41], [-2.01, 9.86, 26.42], [-3.9, 2.99, 27.26]], "largest_force_eV_per_A": 0.056}, "notes_on_the_results": {"warnings": ["BaTiO₃'s bare levels, and so the dipole, are those of its partly filled plane, and may be far from a real surface's. So may the line-up, where the crystals hardly bond.", "The joined cell has rearranged, moving an atom of O in La₂O₃ by 2.8 Å, and another search could end elsewhere."]}, "run_times": ["structure search with the learned potential PET-MAD and D3 (240 atoms): 774 s on 16 vCPUs (AMD EPYC).", "r²SCAN+rVV10 potentials and edges of a bulk crystal in our DFT code, 2 runs (5 to 40 atoms): 14 to 17 s each on 16 vCPUs (AMD EPYC, Intel Xeon).", "HSE06 band edges of a bulk crystal in our DFT code (5 atoms): 19 s on 16 vCPUs (Intel Xeon).", "HSE06 band edges of a bulk crystal in our DFT code (40 atoms): 18 s on 60 vCPUs (AMD EPYC).", "r²SCAN+rVV10 relaxation of a slab in our DFT code, 5 runs (100 to 240 atoms): 95 to 1,001 s each on 16 vCPUs (AMD EPYC).", "r²SCAN+rVV10 single point of a slab in our DFT code, 5 runs (100 to 240 atoms): 52 to 343 s each on 16 vCPUs (AMD EPYC)."]}